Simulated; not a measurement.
{"formula": "Ba7Nb(BO3)6", "space_group": "R-3", "property": "surface energy and band edges", "of": {"face": "(1 1 -2 0)", "termination": "half a plane of Ba2O2, with Ba at 0.74 Å beneath it as cut"}, "method": {"name": "r²SCAN on a slab", "program": "dft"}, "notes": ["The cut leaves half of one plane on each side, and a face that ends in a whole plane can have very different values.", "The cut breaks 24.7 Ba–O (2.62 to 3.15 Å) bonds per nm², for the two new faces together.", "The slab is bare and stoichiometric. A learned potential (PET-OMat) chose its cut and starting positions, from which r²SCAN relaxed it, with its middle held.", "The remaining notes are on the crystal's structure and ground state.", "r²SCAN can choose the wrong magnetic order, or give one to a crystal that really has none."], "caution": "Some of these results are doubtful; see the notes after them.", "structure": {"cell": {"a": 13.136, "c": 9.599}, "sites": [["Ba", "3a", 0, 0, 0], ["Ba", "18f", 0.0384, 0.4677, 0.3057], ["Nb", "3b", 0, 0, 0.5], ["B", "18f", 0.0582, 0.1936, 0.2513], ["O", "18f", -0.0043, 0.7468, 0.7949], ["O", "18f", 0.0377, 0.1502, 0.3899], ["O", "18f", 0.0417, 0.8656, 0.1717]], "relaxed_in": "r²SCAN", "starting_structure": "a guess, made by putting other elements into another crystal's structure, and relaxing or resizing it with learned potentials", "slab": {"atoms": 64, "thickness_A": 13.1, "surface_cell": {"a": 8.23, "b": 9.6, "gamma": 67.1}}}, "values": {"surface_energy_J_per_m2": null, "ionisation_energy_eV": null, "electron_affinity_eV": null}, "ground_state": {"method": "r²SCAN", "program": "dft", "energy_above_hull_meV_per_atom": 9, "magnetic_order": "ferromagnetic", "kind_of_order_is_decided_in_this_method": false}, "notes_on_the_results": {"notes": ["More than 3.5 Å below the face, neighbouring atoms move 1.1 Å against each other as the slab relaxes, so it may no longer be a piece of this crystal. So its figures are unreliable, and none is given as a value.", "The remaining notes are on the crystal's structure and ground state.", "The magnetic order is undecided, since the lowest states are too close to rank with confidence. The spins lie 8.2 Å or more apart and hardly couple, so they would be paramagnetic at all but the lowest temperatures.", "Without a U, the gap in r²SCAN of a compound with moments on an open d shell can be several times too narrow."], "on_the_method": {"known_error": "None applies, since it gives no value."}}, "run_times": {"this_property": ["The learned potential PET-OMat, first guess at the structure, which DFT may not use (32 atoms): 17 s on 4 vCPUs (Intel Xeon).", "The learned potential PET-OMat, screening and relaxations of candidate slabs, 7 runs: from 11 s (at most 96 atoms) to 16 min (at most 200 atoms, 8 faces) on 16 vCPUs (AMD EPYC), summing to 44 min.", "r²SCAN single point, 18 runs (spin-polarised): from 15 s (32 atoms, 81 k-points) to 14 min (96 atoms, 49 k-points, cell with vacuum) on 16 vCPUs, summing to 73 min.", "r²SCAN single point, 2 runs (160 atoms, 36 k-points, spin-polarised, cell with vacuum): 18 to 21 min each on 32 vCPUs (Intel Xeon).", "r²SCAN relaxation in a fixed cell, 7 runs (spin-polarised, cell with vacuum): from 5.3 min (160 atoms, 6 k-points, 10 steps) to 8.4 min (192 atoms, 6 k-points, 8 steps) on 16 vCPUs (AMD EPYC), summing to 46 min.", "r²SCAN single point with band energies, 4 runs (spin-polarised): from 8 s (32 atoms, 3×3×3 k-mesh, bands at 1 k-point) to 19 min (192 atoms, 6 k-points, bands at 14 k-points, cell with vacuum) on 16 vCPUs, summing to 26 min.", "HSE06 single point with band energies (32 atoms, 3×3×3 k-mesh, bands at 3 k-points, spin-polarised): 91 s on 16 vCPUs (AMD EPYC).", "HSE06 single point, 2 runs (4 k-points, spin-polarised, cell with vacuum): 13 min (96 atoms) and 25 min (128 atoms) on 16 vCPUs (AMD EPYC).", "Together these used 82 vCPU-hours.", "These runs were for 6 cuts of its faces together."]}}